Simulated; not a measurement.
{"reaction": "TiI4 + CH3SH → Ti(CH3S)I3 + HI", "what": "Protolysis in the gas: the CH3S of CH3SH takes the place of I on Ti, and that leaves with its H.", "about": "One reaction of two uncharged molecules in the gas. The first is a precursor for atomic layer or chemical vapour deposition, a fragment of one or the product of its earlier exchanges, and the other a co-reactant, etchant, by-product or radical that it may meet. Such reactions run where doses overlap, and are only analogues of those on a surface. The reaction was listed by rule, so the same pair may react faster in another way, and its molecules may never have been made. Each is taken as a monomer, though some, such as BH3 and many of Al's, dimerise. Formulas show which atoms are joined, and no multiple bonds.", "method": {"program": "PySCF 2.15.1, in Gaussian basis sets with density fitting. Elements beyond Kr have scalar-relativistic core potentials, and lighter ones no relativity.", "search": "The learned potential OrbMol-v2 searched each molecule's shapes, conformers and spins. It sought the path from random guesses with the bonds half made, and by drawing the free molecules together, and followed each saddle down on both sides. Isomers of one complex are taken to interconvert freely.", "structures": "The lowest few forms of each molecule and the lowest path's saddles were relaxed in ωB97X-D3(BJ), in def2-TZVP with def2-SVP on C and H. So were that path's intermediates, and the reactants' complex and the deepest one where the potential binds them by over 34 kJ/mol, in one whole spin. That functional also gave the harmonic vibrations (by finite differences), the dipoles, the Mayer bond orders and the Hirshfeld charges, whose free atoms are spherical, spin-restricted Hartree–Fock ones.", "energies": "Single points on those structures in def2-TZVPD, with no counterpoise correction. ωB97M-V is the main method, and each molecule has the spin that is lowest in it. Open shells are unrestricted, and so is a singlet saddle, pair's complex or molecule with a partly filled d shell, where ωB97X-D3(BJ) finds that lower. Those states were tested for stability only in that functional, from which the others start. The d⁰ molecules of Cr, Ru and Os were tested too, unless a doubt says otherwise, but are taken as open shells only where all four functionals prefer that by 8 kJ/mol or more, since exact exchange favours it. Other singlet molecules are restricted and untested. r²SCAN has no exact exchange, and usually puts barriers too low. Spin–orbit coupling is left out, but for the levels of free O, OH and halogen atoms, which are from separate first-order PBE0 runs in our DFT code.", "CCSD(T)": "On restricted Hartree–Fock orbitals with a frozen core, in def2-TZVPP, plus MP2's change on going to def2-QZVPP. It isn't extrapolated to a complete basis. Transition metals' outer s and p shells, and the d shells of Ga to Br and In to I, are correlated in these valence bases with no counterpoise correction, which overbinds their saddles and complexes (by up to 26 kJ/mol, or 39%, in a few tests in MP2).", "thermal_terms": "Ideal gases at 1 bar, of rigid rotors with unscaled harmonic vibrations, each in one conformer. The entropy of modes under about 100 cm⁻¹ is damped by Grimme's formula. All the methods share these terms.", "rates": "Transition-state theory from the free reactants over each saddle, with Eckart's tunnelling. That is in series with their meeting, as hard spheres 5 Å across, and with the products' parting, by detailed balance with such a meeting (or for a single product, with its falling apart at kT/h). They're forward rates, in the limit of high pressure, with any complex in a steady state. An error of 10 kJ/mol changes one eightfold at 300 °C. The shared entropies' error can be tenfold too, and isn't in the spread."}, "known_errors": ["Against measurements on small molecules, ωB97M-V missed three of our five marks. Its reaction enthalpies are off by 7 kJ/mol on average (8%) in 27 cases with no transition metal, which passed, and by 20 (24%) in 14 with one, which missed. Its 16 rates of abstraction are off threefold on average, which passed. Its 12 other rates are off twentyfold, and their changes between like cases by 106%, which missed. The worst are its only two of transition metals: Ti(NMe2)4 with NH3 is ten million times too slow, for no known reason, and Fe(CO)4 with H2, which changes spin, 20,000 times too fast. Its 20 activation energies are off by 7 kJ/mol (42%), which missed. In that order CCSD(T), which lacks that Ti case, is off by 6%, 16%, elevenfold, eightfold and 21%. Four more cases have no calculated rate. Nearly all the rates are of silanes and germanes, and none is of Mo, W, Ru, Rh or Ir, nor of an exchange between centres, a silylation, an addition to an oxo or a transfer of O.", "In 47 random cases with a rate, most of them small, a separate search from other random starts gave one over ten times higher in 1 (2%), by 300,000 times, and over ten times lower in 2.", "DFT refines only the potential's lowest saddle for a stage, unless that fails. "], "molecules": {"TiI4": {"spin": "singlet", "reacting_bonds": ["Ti–I 2.49 Å, order 1.33"], "dipole_D": 0.0, "symmetry_number": 12}, "CH3SH": {"spin": "singlet", "reacting_bonds": ["H–S 1.34 Å, order 0.98"], "dipole_D": 1.59, "symmetry_number": 1}, "Ti(CH3S)I3": {"spin": "singlet", "reacting_bonds": ["Ti–S 2.20 Å, order 1.35"], "dipole_D": 2.01, "symmetry_number": 1}, "HI": {"spin": "singlet", "reacting_bonds": ["H–I 1.61 Å, order 0.99"], "dipole_D": 0.51, "symmetry_number": 1}}, "reaction_enthalpy_at_298_K_kJ_mol": {"ωB97M-V": 30.8, "PBE0-D3(BJ)": 34.8, "r²SCAN-D4": 35.4, "CCSD(T)": 37.8, "range": "7.0 kJ/mol, 20% of their mean size", "signs": "agree"}, "of_which_zero_point_kJ_mol": -6.5, "reaction_entropy_at_298_K_J_mol_K": 4.6, "ωB97M-V_reaction_free_energy_at_1_bar_kJ_mol": {"100 °C": 29.3, "200 °C": 29.0, "300 °C": 28.6, "400 °C": 28.1}, "paths": [{"whole_spin": "singlet", "tries": 192, "path": "The lowest found. A lower one may exist.", "stages": [{"saddle_between": "the reactants' complex and the products' complex, by descents in DFT", "imaginary_mode_cm-1": "318i", "enthalpy_over_the_free_reactants_at_298_K_kJ_mol": {"ωB97M-V": 76.3, "PBE0-D3(BJ)": 55.3, "r²SCAN-D4": 61.3, "CCSD(T)": 76.1, "range": "21.0 kJ/mol, 31% of their mean size", "signs": "agree"}, "of_which_zero_point_kJ_mol": -7.6, "entropy_at_298_K_J_mol_K": -146.3, "parting": ["Ti–I 3.15 Å, order 0.40", "H–S 1.87 Å, order 0.23"], "forming": ["Ti–S 2.32 Å, order 1.01", "H–I 1.72 Å, order 0.69"], "charge_on_the_first_reactants_atoms_e": -0.08, "structure_Å": "Ti 0.00 0.00 0.00; I -1.20 1.37 1.76; I -1.35 -1.06 -1.82; I 0.47 -2.00 1.45; I -0.18 2.66 -1.69; C 2.65 1.43 0.68; H 2.48 0.94 1.64; H 3.72 1.66 0.57; H 2.07 2.37 0.63; S 2.20 0.32 -0.69; H 1.20 1.64 -1.56"}], "lowest_complexes_found": [{"what": "the reactants' complex", "enthalpy_over_the_free_reactants_at_298_K_kJ_mol": {"ωB97M-V": -31.9, "PBE0-D3(BJ)": -40.7, "r²SCAN-D4": -26.8, "range": "13.9 kJ/mol, 42% of their mean size", "signs": "agree"}, "entropy_at_298_K_J_mol_K": -147.1, "parting": ["Ti–I 2.55 Å, order 1.20", "H–S 1.34 Å, order 0.94"], "forming": ["Ti–S 2.62 Å, order 0.51", "H–I 3.30 Å, order 0.00"], "charge_on_the_first_reactants_atoms_e": -0.21}]}], "rates": {"°C": [100, 200, 300, 400], "log10_rate_constant_cm3_per_molecule_and_s": {"ωB97M-V": [-24.8, -22.4, -20.8, -19.7], "PBE0-D3(BJ)": [-21.8, -20.1, -18.9, -18.1], "r²SCAN-D4": [-22.7, -20.8, -19.5, -18.5], "CCSD(T)": [-24.8, -22.4, -20.8, -19.7], "range": [3.0, 2.3, 1.9, 1.6]}, "ωB97M-V_log10_chance_per_collision": [-15.3, -13.0, -11.4, -10.3], "ωB97M-V_limited_at_300_°C_by": "a saddle", "ωB97M-V_tunnelling_factor_at_the_highest_saddle": [1.1, 1.0, 1.0, 1.0]}, "notes_on_the_results": {"doubts": ["TiI4 didn't converge in PW6B95-D3(BJ)."]}, "run_times": ["search over shapes, conformers and spins, with the learned potential OrbMol-v2, 4 runs (2 to 9 atoms): 7 to 22 s each on 4 vCPUs (AMD EPYC, Intel Xeon).", "ωB97X-D3(BJ) relaxations and vibrations, and single points in four functionals, in PySCF, 2 runs (5 to 9 atoms): 1,455 to 1,523 s each on 8 vCPUs (AMD EPYC, Intel Xeon).", "ωB97X-D3(BJ) relaxations and vibrations, and single points in four functionals, in PySCF, 2 runs (2 to 6 atoms): 11 to 39 s each on 4 vCPUs (AMD EPYC).", "search for a reaction's path, with the learned potential OrbMol-v2, 2 runs (11 atoms): 248 to 356 s each on 16 vCPUs (AMD EPYC).", "ωB97X-D3(BJ) saddle search and vibrations, and single points in four functionals, in PySCF (11 atoms): 4,282 s on 16 vCPUs (AMD EPYC).", "ωB97X-D3(BJ) relaxation of a complex, its vibrations, and single points in four functionals, in PySCF (11 atoms): 866 s on 16 vCPUs (AMD EPYC).", "CCSD(T) in a triple-zeta basis, and MP2 in that and a quadruple-zeta one, in PySCF (11 atoms): 8,840 s on 32 vCPUs (AMD EPYC).", "CCSD(T) in a triple-zeta basis, and MP2 in that and a quadruple-zeta one, in PySCF, 2 runs (5 to 9 atoms): 2,501 to 4,258 s each on 16 vCPUs (AMD EPYC).", "CCSD(T) in a triple-zeta basis, and MP2 in that and a quadruple-zeta one, in PySCF, 2 runs (2 to 6 atoms): 5 to 28 s each on 4 vCPUs (AMD EPYC)."]}